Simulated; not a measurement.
{"series": "Single impacts of Ar on a monolayer of WSe₂, along the normal, aimed at a point 0.1 Å from the highest atom, which is Se", "what_changes": "the impact's energy", "about": "These values are gathered from the members' own records, and the series may have further members that aren't given here. A pair of members is compared in the methods that have both. The methods disagree on it if two put it in opposite orders, each by more than any stated margin, and it's otherwise too close to tell if one is within that margin. Signs are counted likewise. A percentage is null where the mean size is within the margin. Agreement between methods doesn't show that they're right.", "quantities": [{"quantity": "the share of its energy that the projectile takes away, in %", "methods_and_checks": ["Each value is from one trajectory of a neutral atom into a slab at rest, by Born–Oppenheimer dynamics in VASP in the functional that is named. It hasn't been checked against measurements. The periodic cells are small, which can change what leaves and the damage. Such cells were tested against much larger ones with Ar, on a learned potential. Where either cell lost an atom off its top, both lost as many in about 70%. The counts of broken bonds differed by 28% of their mean. Bonds are judged by distance."], "members": [{"member": "15 eV", "note": "In r²SCAN: The Ar is reflected, and keeps 2.54 eV (17.0% of its energy). Nothing else leaves within 693 fs. No bond is left broken or new.", "r²SCAN": 17.0}, {"member": "25 eV", "note": "In r²SCAN: The Ar is reflected, and keeps 3.54 eV (14.1% of its energy). Knocked out through the back: Se. Once relaxed, atoms of the slab that have moved by over 1 Å: 1 Se (it began level with the host's top), of which 1 took a like atom's place. The furthest move is 3.50 Å. Bonds between its remaining atoms that are broken: none. New ones: none. Its own record lists a doubt.", "r²SCAN": 14.1}, {"member": "35 eV", "note": "In r²SCAN: The Ar is reflected, and keeps 4.65 eV (13.3% of its energy). Knocked out through the back: Se. Once relaxed, the slab's remaining atoms are within 0.2 Å of their places, and no bond between them is broken or new. Its own record lists a doubt.", "r²SCAN": 13.3}, {"member": "50 eV", "note": "In r²SCAN: The Ar is reflected, and keeps 6.38 eV (12.8% of its energy). Knocked out through the back: Se. Once relaxed, the slab's remaining atoms are within 0.2 Å of their places, and no bond between them is broken or new. Its own record lists a doubt.", "r²SCAN": 12.8}]}, {"quantity": "the projectile's greatest depth beneath the host's highest atom, in Å", "methods_and_checks": ["Each value is from one trajectory of a neutral atom into a slab at rest, by Born–Oppenheimer dynamics in VASP in the functional that is named. It hasn't been checked against measurements."], "members": [{"member": "15 eV", "r²SCAN": -1.53}, {"member": "25 eV", "note": "Its own record lists a doubt.", "r²SCAN": -1.35}, {"member": "35 eV", "note": "Its own record lists a doubt.", "r²SCAN": -1.25}, {"member": "50 eV", "note": "Its own record lists a doubt.", "r²SCAN": -1.15}]}, {"quantity": "the greatest kinetic energy of any of the slab's atoms, in eV", "methods_and_checks": ["Each value is from one trajectory of a neutral atom into a slab at rest, by Born–Oppenheimer dynamics in VASP in the functional that is named. It hasn't been checked against measurements."], "members": [{"member": "15 eV", "r²SCAN": 7.48}, {"member": "25 eV", "note": "Its own record lists a doubt.", "r²SCAN": 14.85}, {"member": "35 eV", "note": "Its own record lists a doubt.", "r²SCAN": 22.75}, {"member": "50 eV", "note": "Its own record lists a doubt.", "r²SCAN": 35.27}]}, {"quantity": "the potential energy at the step with the greatest force on the projectile, in eV", "methods_and_checks": ["Single points in VASP on structures from one r²SCAN trajectory for each member, counted from the slab at rest and the projectile far away. All the methods share those structures, and what an impact leaves is partly chance, so their agreement doesn't make a jump between members a trend. No such energy has been checked against a measurement."], "members": [{"member": "15 eV", "r²SCAN": 10.45, "r²SCAN+rVV10": 10.3, "PBEsol": 9.86, "RPBE": 10.77}, {"member": "25 eV", "note": "Its own record lists a doubt.", "r²SCAN": 17.33, "r²SCAN+rVV10": 17.16, "PBEsol": 16.61, "RPBE": 17.77}, {"member": "35 eV", "note": "Its own record lists a doubt.", "r²SCAN": 23.59, "r²SCAN+rVV10": 23.42, "PBEsol": 22.8, "RPBE": 24.06}, {"member": "50 eV", "note": "Its own record lists a doubt.", "r²SCAN": 33.87, "r²SCAN+rVV10": 33.7, "PBEsol": 32.98, "RPBE": 34.42}], "agreement": {"margin": 0.2, "all methods": {"on_each_member's_sign": {"agree": 4, "disagree": 0}, "on_each_pair's_order": {"agree": 6, "disagree": 0}}, "r²SCAN+rVV10 against r²SCAN": {"on_each_member's_sign": {"agree": 4, "disagree": 0}, "on_each_pair's_order": {"agree": 6, "disagree": 0}, "mean_difference": -0.165, "mean_absolute_difference_as_percent_of_the_mean_size": 0.8, "mean_absolute_difference_in_changes_between_members_as_percent_of_their_mean_size": 0.1}, "PBEsol against r²SCAN": {"on_each_member's_sign": {"agree": 4, "disagree": 0}, "on_each_pair's_order": {"agree": 6, "disagree": 0}, "mean_difference": -0.747, "mean_absolute_difference_as_percent_of_the_mean_size": 3.5, "mean_absolute_difference_in_changes_between_members_as_percent_of_their_mean_size": 1.3}, "RPBE against r²SCAN": {"on_each_member's_sign": {"agree": 4, "disagree": 0}, "on_each_pair's_order": {"agree": 6, "disagree": 0}, "mean_difference": 0.445, "mean_absolute_difference_as_percent_of_the_mean_size": 2.1, "mean_absolute_difference_in_changes_between_members_as_percent_of_their_mean_size": 0.9}}}, {"quantity": "the lasting energy of the relaxed slab and of all that left it, in eV", "methods_and_checks": ["Single points in VASP on structures from one r²SCAN trajectory for each member, counted from the slab at rest and the projectile far away. All the methods share those structures, and what an impact leaves is partly chance, so their agreement doesn't make a jump between members a trend. No such energy has been checked against a measurement. The periodic cells are small, which can change what leaves and the damage. Such cells were tested against much larger ones with Ar, on a learned potential. Where either cell lost an atom off its top, both lost as many in about 70%. The counts of broken bonds differed by 28% of their mean. Bonds are judged by distance."], "members": [{"member": "15 eV", "note": "No bond is left broken or new."}, {"member": "25 eV", "note": "One k-point couples the damage to its periodic images, so each method's value includes -0.01 eV, by which a shifted 2×2 mesh changes r²SCAN's on the same structures. Its own record lists a doubt.", "r²SCAN": 5.33, "r²SCAN+rVV10": 5.59, "PBEsol": 5.95, "RPBE": 4.52}, {"member": "35 eV", "note": "One k-point couples the damage to its periodic images, so each method's value includes -0.01 eV, by which a shifted 2×2 mesh changes r²SCAN's on the same structures. Its own record lists a doubt.", "r²SCAN": 5.33, "r²SCAN+rVV10": 5.59, "PBEsol": 5.95, "RPBE": 4.52}, {"member": "50 eV", "note": "One k-point couples the damage to its periodic images, so each method's value includes -0.01 eV, by which a shifted 2×2 mesh changes r²SCAN's on the same structures. Its own record lists a doubt.", "r²SCAN": 5.33, "r²SCAN+rVV10": 5.59, "PBEsol": 5.95, "RPBE": 4.5}], "agreement": {"margin": 0.3, "all methods": {"on_each_member's_sign": {"agree": 3, "disagree": 0}, "on_each_pair's_order": {"agree": 0, "disagree": 0, "too_close_to_tell": 3}}, "r²SCAN+rVV10 against r²SCAN": {"on_each_member's_sign": {"agree": 3, "disagree": 0}, "on_each_pair's_order": {"agree": 0, "disagree": 0, "too_close_to_tell": 3}, "mean_difference": 0.26, "mean_absolute_difference_as_percent_of_the_mean_size": 4.9, "mean_absolute_difference_in_changes_between_members_as_percent_of_their_mean_size": null}, "PBEsol against r²SCAN": {"on_each_member's_sign": {"agree": 3, "disagree": 0}, "on_each_pair's_order": {"agree": 0, "disagree": 0, "too_close_to_tell": 3}, "mean_difference": 0.62, "mean_absolute_difference_as_percent_of_the_mean_size": 11.6, "mean_absolute_difference_in_changes_between_members_as_percent_of_their_mean_size": null}, "RPBE against r²SCAN": {"on_each_member's_sign": {"agree": 3, "disagree": 0}, "on_each_pair's_order": {"agree": 0, "disagree": 0, "too_close_to_tell": 3}, "mean_difference": -0.817, "mean_absolute_difference_as_percent_of_the_mean_size": 15.3, "mean_absolute_difference_in_changes_between_members_as_percent_of_their_mean_size": null}}}]}